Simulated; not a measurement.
{"property": "the segregation of a surface solute to a step, and its effect on the step's energy", "crystal": "bcc Mo", "terrace": "(110)", "step": "the step along [1-11]", "guest": "Ga", "series": ["Solutes at the step along [1-11] on Mo(110), by the guest", "Ga as a solute at steps, by the surface and its step"], "method": "Plane-wave PAW DFT in VASP 6.6.1, in r²SCAN+rVV10, PBEsol and RPBE, with the datasets Ga_d and Mo_pv (made for PBE), a cutoff of 400 eV and 0.3 eV of first-order Methfessel–Paxton smearing, from which the energies are extrapolated to none. In rVV10, b is 11.95. PBEsol relaxed the atoms, keeping their symmetry, until no force passed 0.018 eV/Å, with rough real-space projectors and 8 k-points in the whole zone. Each method's energy is a single point on that structure, stretched to the method's own bulk lattice, on 18 k-points in PBEsol and as dense a mesh in the others. The runs have no spin. There is no spin–orbit, zero-point or thermal term. No reconstruction was tried, though some real faces and edges have one. The slab is a (5 4 -1) vicinal face of 69 atoms, about 5 layers thick with its lowest 33 atoms held, whose terraces are 11.5 Å wide. It has one guest in each 8.1 Å along the steps. All sites share that cell and k-mesh, and the single points have a dipole correction.", "definitions": "The guest took the place of one Mo atom in the top layer: in the terrace's middle, in the step's edge, or in its foot, which is the lower terrace's first bare row. It was also added against the step, where the next row would begin, and in each sort of hollow in the terrace's middle. Those slabs have one more Mo atom, which is counted at the bulk metal's energy, as if it came from a kink. Deeper sites, kinks and pairs of guests weren't tried, and any of them may lie lower. The binding is the lowest energy in the terrace's middle less the lowest at the step, so a positive one means that the guest gathers at steps. The ratio of occupancies is the Boltzmann factor of that alone, for dilute guests in equilibrium. The change in the step's energy is for moving one guest from the terraces to each 8.1 Å of step. Distances are PBEsol's, with the edge and the terrace's plane taken at the unrelaxed sites, and neighbours' coordinates are along the step, across it towards the lower terrace, and up from the terrace. A change in the work function is from the clean slab's, is converged only to about 0.04 eV, and is left out where a run's density hadn't settled enough for that.", "known_errors": "This method missed our check against 30 observations of whether a guest gathers at steps, which asked it to beat always guessing steps. The sign of r²SCAN+rVV10's binding was right in 27 of the 29 that it was run on, and PBEsol's and RPBE's in 28 of 30, exactly as many as by that guess. Every wrong sign was that of a binding within about 0.06 eV of zero, and r²SCAN+rVV10's for Fe in Pt compared unlike magnetic states. The test is weak: only two of the observed guests stay on terraces, several were seen as rows and not as single atoms, and it doesn't test the binding's size. Those counts are for our usual k-mesh. On a denser one, r²SCAN+rVV10's binding of S on Cu(100) goes from just under zero to 0.02 eV, which makes that sign wrong too. The cell's size is the largest numerical error that we found. In PBEsol tests of guests on Cu, Mo and Ru, terraces about 1.5 times as wide moved the binding by 0.01 to 0.12 eV, which is 5 to 40% of those over 0.1 eV. From five to seven layers, that of Cu in Mo ranged from 0.30 to 0.35 eV. From five to eight, that of In in Cu fell from 0.13 to 0.09 eV, though on a denser k-mesh only from 0.11 to 0.10. Denser meshes moved four guests' bindings by at most 0.02 eV (17%), but that of S on a thinner slab of Cu(100) from 0.03 to 0.06 eV. For 40 guests on Cu and Ag that we chose for their sensitivity to the mesh, one 1.4 times as dense each way as our usual one moved the bindings by a median of 0.03 eV and by at most 0.05 eV, and those over 0.1 eV by 4 to 30%. On Al, a mesh 1.7 times as dense each way as our usual one moved them by up to 0.05 eV, which took that of Ag from 0.25 to 0.20 eV (20%). Relaxing in each method moved those of In and O on Cu, which have no spin, by under 0.01 eV (5%). In r²SCAN+rVV10 it lowered that of Mo in Cu, whose moment differs between methods, by 0.03 eV (19%). Randomly moved starts found no lower site in four cases.", "binding_to_the_step_eV": {"r²SCAN+rVV10": 0.23, "PBEsol": 0.21, "RPBE": 0.18}, "agreement": "The methods agree on its sign, and their range is 23% of their mean.", "energies_relative_to_that_in_the_terrace_eV": {"in the edge": {"r²SCAN+rVV10": -0.23, "PBEsol": -0.21, "RPBE": -0.18}, "in the foot": {"r²SCAN+rVV10": 0.87, "PBEsol": 0.84, "RPBE": 0.82}, "added against the step": {"r²SCAN+rVV10": 0.03, "PBEsol": 0.02, "RPBE": 0.01}, "added on the terrace": {"r²SCAN+rVV10": 0.86, "PBEsol": 0.81, "RPBE": 0.68}}, "lowest_at_the_step": {"r²SCAN+rVV10": "in the edge", "PBEsol": "in the edge", "RPBE": "in the edge"}, "check_of_the_k_mesh": "On the relaxations' mesh, which is about 1.5 times as coarse each way, PBEsol's binding changes by +44 meV (21%), and its energies relative to the terrace by up to 51 meV. The values' own mesh usually errs by much less.", "log10_of_the_ratio_of_the_best_step_site's_occupancy_to_the_best_terrace_site's": {"25 °C": {"r²SCAN+rVV10": 3.9, "PBEsol": 3.5, "RPBE": 3.1}, "200 °C": {"r²SCAN+rVV10": 2.5, "PBEsol": 2.2, "RPBE": 2.0}, "400 °C": {"r²SCAN+rVV10": 1.7, "PBEsol": 1.6, "RPBE": 1.4}}, "change_in_the_step's_energy_at_this_coverage_meV_per_ang": {"r²SCAN+rVV10": -28, "PBEsol": -26, "RPBE": -22}, "clean_step_energy_from_thicker_slabs_meV_per_ang": {"r²SCAN+rVV10": 179, "PBEsol": 168, "RPBE": 142}, "sites": [{"site": 1, "place": "in the terrace", "nearest_atoms": "6 Mo of the terrace at 2.75 to 3.10 Å and 4 Mo beneath the surface at 2.87 to 3.23 Å", "above_the_terrace's_plane_ang": 0.17, "energy_relative_to_that_in_the_terrace_eV": {"r²SCAN+rVV10": 0.0, "PBEsol": 0.0, "RPBE": 0.0}, "change_in_the_work_function_eV": {"PBEsol": 0.0}, "neighbours_from_the_guest_ang": ["Mo 0.98 2.55 -0.30", "Mo 2.74 0.05 -0.28", "Mo -2.74 -0.03 -0.27", "Mo -0.91 -2.59 -0.27", "Mo 0.91 -1.28 -2.41", "Mo -0.90 1.27 -2.41", "Mo -1.75 2.45 -0.28", "Mo 1.81 -2.50 -0.26", "Mo -1.78 -1.26 -2.36", "Mo 1.79 1.26 -2.38"]}, {"site": 2, "place": "in the edge", "nearest_atoms": "2 Mo beneath the surface at 2.69 to 3.07 Å, 2 Mo of the foot at 2.72 to 3.04 Å, 2 Mo of the edge at 2.73 to 2.75 Å and 2 Mo of the terrace at 2.74 to 3.04 Å", "beyond_the_edge_ang": -0.05, "above_the_edge_ang": -0.05, "energy_relative_to_that_in_the_terrace_eV": {"r²SCAN+rVV10": -0.23, "PBEsol": -0.21, "RPBE": -0.18}, "neighbours_from_the_guest_ang": ["Mo 0.88 -1.25 -2.22", "Mo -0.96 1.37 -2.15", "Mo -2.72 -0.07 -0.15", "Mo -0.96 -2.57 -0.06", "Mo 2.75 -0.06 -0.15", "Mo 1.75 1.32 -2.10", "Mo 1.78 -2.46 -0.07", "Mo -1.82 -1.20 -2.16"]}, {"site": 3, "place": "in the foot", "nearest_atoms": "2 Mo of the edge at 2.69 to 2.91 Å, 2 Mo of the terrace at 2.70 to 2.92 Å, 2 Mo of the foot at 2.72 to 2.77 Å and 4 Mo beneath the surface at 2.78 to 3.21 Å", "beyond_the_edge_ang": 1.46, "above_the_edge_ang": -2.01, "energy_relative_to_that_in_the_terrace_eV": {"r²SCAN+rVV10": 0.87, "PBEsol": 0.84, "RPBE": 0.82}, "neighbours_from_the_guest_ang": ["Mo 1.05 -1.65 1.86", "Mo 1.07 2.46 -0.30", "Mo -2.71 -0.16 -0.20", "Mo 2.77 -0.15 -0.16", "Mo -0.85 1.11 -2.40", "Mo -0.83 -2.70 -0.22", "Mo -1.71 -1.54 1.79", "Mo -1.70 2.36 -0.29", "Mo 0.96 -1.43 -2.41", "Mo 1.85 1.10 -2.38", "Mo -1.74 -1.42 -2.40", "Mo 1.86 -2.73 -0.23"]}, {"site": 4, "place": "added against the step", "nearest_atoms": "2 Mo of the foot at 2.59 to 2.89 Å, 2 Mo of the terrace at 2.66 to 3.07 Å and 2 Mo of the edge at 2.68 to 3.04 Å", "beyond_the_edge_ang": 2.44, "above_the_edge_ang": -0.17, "energy_relative_to_that_in_the_terrace_eV": {"r²SCAN+rVV10": 0.03, "PBEsol": 0.02, "RPBE": 0.01}, "neighbours_from_the_guest_ang": ["Mo 0.97 -1.18 -2.10", "Mo -0.88 1.41 -2.07", "Mo -0.90 -2.53 0.03", "Mo -1.79 -1.12 -1.97", "Mo 1.80 -2.45 0.00", "Mo 1.81 1.38 -2.06"]}, {"site": 5, "place": "added on the terrace", "nearest_atoms": "4 Mo of the terrace at 2.54 to 2.97 Å", "above_the_terrace's_plane_ang": 1.87, "energy_relative_to_that_in_the_terrace_eV": {"r²SCAN+rVV10": 0.86, "PBEsol": 0.81, "RPBE": 0.68}, "neighbours_from_the_guest_ang": ["Mo -1.03 1.24 -1.97", "Mo 0.87 -1.39 -1.96", "Mo 1.72 1.21 -1.91", "Mo -1.84 -1.34 -1.91"]}], "clean_slab_in_PBEsol": {"work_function_eV": 4.45, "atom_of_the_terrace": {"neighbours_within_3.3_ang": 10, "filled_d_states'_centre_relative_to_the_Fermi_level_eV": -2.32}, "atom_of_the_foot": {"neighbours_within_3.3_ang": 12, "filled_d_states'_centre_relative_to_the_Fermi_level_eV": -2.53}, "atom_of_the_edge": {"neighbours_within_3.3_ang": 8, "filled_d_states'_centre_relative_to_the_Fermi_level_eV": -2.2}}, "bulk_lattices_ang": {"r²SCAN+rVV10": {"a": 3.149}, "PBEsol": {"a": 3.128}, "RPBE": {"a": 3.174}}, "run_times": ["r²SCAN+rVV10 fit of a bulk lattice, in VASP (1 atoms): 108 s on 16 vCPUs (AMD EPYC).", "PBEsol fit of a bulk lattice, in VASP (1 atoms): 34 s on 16 vCPUs (AMD EPYC).", "RPBE fit of a bulk lattice, in VASP (1 atoms): 27 s on 16 vCPUs (Intel Xeon).", "PBEsol relaxation of a slab, in VASP (23 atoms): 602 s on 16 vCPUs (AMD EPYC).", "PBEsol relaxation of a slab, in VASP, 5 runs (69 to 70 atoms): 609 to 1,081 s each on 32 vCPUs (AMD EPYC, Intel Xeon).", "PBEsol single point of a slab, in VASP, 7 runs (69 to 70 atoms): 595 to 1,593 s each on 32 vCPUs (AMD EPYC).", "r²SCAN+rVV10 single point of a slab, in VASP, 5 runs (69 to 70 atoms): 1,692 to 2,030 s each on 32 vCPUs (AMD EPYC, Intel Xeon).", "RPBE single point of a slab, in VASP, 5 runs (69 to 70 atoms): 939 to 1,486 s each on 32 vCPUs (AMD EPYC, Intel Xeon)."]}